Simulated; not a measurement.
{"formula": "Pt5B", "space_group": "P2_1/c", "property": "orbital make-up of the electronic states", "method": {"name": "r²SCAN, with Löwdin's projections of the states", "program": "our DFT code", "known_error": "In our tests on 61 crystals, our DFT code and VASP agreed within 0.05 eV on a centre and 1 point on a share nine times in ten, but another choice of orbitals often changes a share by 10 to 60% of itself, and typically moves a centre by 0.1 eV, or by 0.3 for an early metal's d and 0.7 for a metal's p."}, "notes": ["Our DFT code projects the states on free atoms' orbitals, made orthogonal by Löwdin's method, and our own script averages over energy, so counts and shares are approximate.", "A shell's centre is the mean energy of the middle 80% of its filled states, over all its element's atoms, and its marks are the means around their 10% and 90% points. Its count includes its share of the bonds, so a formally empty shell has one too.", "Energies are from the Fermi level, and states are counted down to −12 eV, or −17 for B 2p. A shell may have gaps between its marks, so its centre is a mean and needn't be a level. Weight in a distant band can pull a mark far out, and the centre too.", "Densities of states are of both spins, and are converged to about 5%, except beside narrow peaks and in dips. Those at the Fermi level are averaged over about 0.1 eV, so beside a steep edge they take in its tail.", "The rest of the states lies in shells that aren't named, such as most elements' outer s, or in no orbital, as between the atoms. Most metals' empty p shells aren't projected on, so their neighbours' counts and shares take in part of that weight.", "These states are calculated without spin–orbit coupling, which would split Pt 5d."], "values": {"filled_shells": {"Pt 5d": {"electrons_per_atom": 9.0, "centre_eV": -3.27, "lower_mark_eV": -6.1, "upper_mark_eV": -0.6}, "B 2p": {"electrons_per_atom": 2.4, "centre_eV": -6.01, "lower_mark_eV": -7.7, "upper_mark_eV": -2.6}}, "states_at_the_fermi_level_per_eV_per_atom": 0.7, "mean_states_per_eV_per_atom_in_ranges_from_the_fermi_level": {"−1.5 to 0 eV": 1.17, "−0.3 to 0 eV": 1.04, "0 to 0.3 eV": 0.5, "0 to 1.5 eV": 0.37}, "shares_at_the_fermi_level_percent": {"Pt 5d": 90, "B 2p": 2, "the rest": 8}, "states_at_the_fermi_level_per_eV_per_atom_of_its_element": {"Pt 5d": 0.76, "B 2p": 0.088}}, "structure": {"cell": {"a": 6.335, "b": 8.381, "c": 8.982, "beta": 134.29}, "sites": [["Pt", "4e", 0.0023, 0.1262, 0.2428], ["Pt", "4e", 0.202, 0.6167, 0.6508], ["Pt", "4e", 0.2073, 0.1254, 0.6531], ["Pt", "4e", 0.3792, 0.1256, 0.0344], ["Pt", "4e", 0.4116, 0.626, 0.048], ["B", "4e", 0.2153, 0.6337, 0.1599]], "relaxed_in": "r²SCAN", "starting_structure": "a guess, made by putting other elements into another crystal's structure, and relaxing or resizing it with learned potentials"}, "ground_state": {"method": "r²SCAN", "program": "our DFT code", "energy_above_hull_meV_per_atom": 45, "magnetic_order": "none"}, "notes_on_the_results": {"notes": ["Within 1.5 eV of the Fermi level the density of states, per eV and atom and averaged over about 0.1 eV, is highest (1.48) at −0.35 eV. Within 1.5 eV of the Fermi level it is lowest (0.32) at +0.60 eV."]}, "run_times": {"this_property": ["Our DFT code, r²SCAN single point with density of states (24 atoms, 180 k-points, 880-point k-mesh for the density of states): 2.2 min on 16 vCPUs (AMD EPYC)."]}}